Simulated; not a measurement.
{"formula": "Pb4Pt2Sb2O13", "space_group": "Imm2", "property": "Bader charges", "method": {"name": "r²SCAN, with Bader's analysis of the density", "program": "our DFT code", "known_error": "In our tests on over 100 crystals, our DFT code's and VASP's mean charges of an element differed by 0.01 e in the median, and by about 0.3 e at most, in perchlorates, where our DFT code's match a calculation with all the electrons."}, "notes": ["Sites are numbered by element in the order of the structure's list, and are given only where an element's atoms differ by 0.05 e or more.", "A Bader charge is not an oxidation state: in a salt it's usually smaller, and in an alloy it also counts how the atoms share the space.", "Our own script averages the atoms' charges, and gives any maximum of the density on a bond between two like atoms of a non-metal or metalloid to those atoms.", "The values leave out spin–orbit coupling.", "The remaining notes are on the crystal's structure and ground state.", "With spin–orbit coupling a gap in r²SCAN is usually too narrow, so it needn't be nearer the real one than the gap without."], "caution": "The crystal's structure or ground state is in some doubt; see the notes after the results.", "structure": {"cell": {"a": 7.415, "b": 7.461, "c": 10.4}, "sites": [["Pb", "4c", 0.2531, 0, 0], ["Pb", "4d", 0, 0.254, 0.257], ["Pt", "4c", 0.2517, 0, 0.5009], ["Sb", "4d", 0, 0.2505, 0.7508], ["O", "2a", 0, 0, 0.1266], ["O", "2a", 0, 0, 0.4198], ["O", "2a", 0, 0, 0.8216], ["O", "2b", 0, 0.5, 0.0798], ["O", "2b", 0, 0.5, 0.6822], ["O", "8e", 0.1947, 0.3013, 0.8765], ["O", "8e", 0.1988, 0.2021, 0.6265]], "relaxed_in": "r²SCAN", "starting_structure": "a guess, made by putting other elements into another crystal's structure, and relaxing or resizing it with learned potentials"}, "values": {"mean_charges_e": {"Pb": 1.38, "Pt": 1.68, "Sb": 3.05, "O": -1.15}, "charges_of_unlike_sites_e": {"O1": -1.2, "O2": -0.99, "O3": -1.3, "O4": -0.97, "O5": -1.31, "O6": -1.15, "O7": -1.16}, "mean_basin_volumes_Å3": {"Pb": 20.7, "Pt": 12.8, "Sb": 9.1, "O": 12.4}}, "ground_state": {"method": "r²SCAN", "program": "our DFT code", "energy_above_hull_meV_per_atom": 0, "magnetic_order": "none"}, "notes_on_the_results": {"notes": ["The remaining notes are on the crystal's structure and ground state.", "In our tests on compounds of Rh, Ir, Pd, Pt or Au with oxygen or a halogen, so narrow a gap in r²SCAN was typically 45 to 65% narrower than HSE06's, which may itself be too wide."]}, "run_times": {"this_property": ["Our DFT code, r²SCAN single point with Bader charges (21 atoms, 5×5×5 k-mesh): 58 s on 4 vCPUs (Intel Xeon)."]}}